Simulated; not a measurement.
{"series": "Reactions of MoH2(EtCp)2 in the gas: insertion at Mo–H", "what_changes": "the other molecule", "about": "These values are gathered from the members' own records, and the series may have further members that aren't given here. A pair of members is compared in the methods that have both. The methods disagree on it if two put it in opposite orders, each by more than any stated margin, and it's otherwise too close to tell if one is within that margin. Signs are counted likewise. A percentage is null where the mean size is within the margin. Agreement between methods doesn't show that they're right.", "quantities": [{"quantity": "the reaction's enthalpy at 298 K, in kJ/mol", "methods_and_checks": ["Single points in def2-TZVPD in PySCF, on ωB97X-D3(BJ) structures (or in a few cases ωB97X-V's) that the learned potential OrbMol-v2 proposed, with harmonic thermal terms. Each is one reaction of free molecules in the gas, which was listed by rule, and the pair may react faster in another way. Against measurements on small molecules, ωB97M-V missed three of our five marks. Its reaction enthalpies are off by 7 kJ/mol on average (8%) in 27 cases with no transition metal, which passed, and by 20 (24%) in 14 with one, which missed. Its 16 rates of abstraction are off threefold on average, which passed. Its 12 other rates are off twentyfold, and their changes between like cases by 106%, which missed. The worst are its only two of transition metals: Ti(NMe2)4 with NH3 is ten million times too slow, for no known reason, and Fe(CO)4 with H2, which changes spin, 20,000 times too fast. Its 20 activation energies are off by 7 kJ/mol (42%), which missed. In that order CCSD(T), which lacks that Ti case, is off by 6%, 16%, elevenfold, eightfold and 21%. Four more cases have no calculated rate. Nearly all the rates are of silanes and germanes, and none is of Mo, W, Ru, Rh or Ir, nor of an exchange between centres, a silylation, an addition to an oxo or a transfer of O."], "members": [{"member": "MoH2(EtCp)2 + SiF2 → MoH(SiHF2)(EtCp)2 (EtCp is ethylcyclopentadienyl, C7H9)", "note": "Its own record has doubts.", "ωB97M-V": -194.1, "PW6B95-D3(BJ)": -209.9, "PBE0-D3(BJ)": -214.8, "r²SCAN-D4": -212.2}, {"member": "MoH2(EtCp)2 + SiH2 → MoH(EtCp)2(SiH3) (EtCp is ethylcyclopentadienyl, C7H9)", "note": "Its own record has doubts.", "ωB97M-V": -267.4, "PW6B95-D3(BJ)": -283.5, "PBE0-D3(BJ)": -288.2, "r²SCAN-D4": -283.6}], "agreement": {"margin": 4.0, "all methods": {"on_each_member's_sign": {"agree": 2, "disagree": 0}, "on_each_pair's_order": {"agree": 1, "disagree": 0}}, "PW6B95-D3(BJ) against ωB97M-V": {"on_each_member's_sign": {"agree": 2, "disagree": 0}, "on_each_pair's_order": {"agree": 1, "disagree": 0}, "mean_difference": -16.0, "mean_absolute_difference_as_percent_of_the_mean_size": 6.9, "mean_absolute_difference_in_changes_between_members_as_percent_of_their_mean_size": 0.4}, "PBE0-D3(BJ) against ωB97M-V": {"on_each_member's_sign": {"agree": 2, "disagree": 0}, "on_each_pair's_order": {"agree": 1, "disagree": 0}, "mean_difference": -20.8, "mean_absolute_difference_as_percent_of_the_mean_size": 9.0, "mean_absolute_difference_in_changes_between_members_as_percent_of_their_mean_size": 0.1}, "r²SCAN-D4 against ωB97M-V": {"on_each_member's_sign": {"agree": 2, "disagree": 0}, "on_each_pair's_order": {"agree": 1, "disagree": 0}, "mean_difference": -17.2, "mean_absolute_difference_as_percent_of_the_mean_size": 7.4, "mean_absolute_difference_in_changes_between_members_as_percent_of_their_mean_size": 2.6}}}, {"quantity": "the enthalpy of the fastest path's highest saddle over the free reactants at 298 K, in kJ/mol", "methods_and_checks": ["Single points in def2-TZVPD in PySCF, on ωB97X-D3(BJ) structures (or in a few cases ωB97X-V's) that the learned potential OrbMol-v2 proposed, with harmonic thermal terms. Each is one reaction of free molecules in the gas, which was listed by rule, and the pair may react faster in another way. Against measurements on small molecules, ωB97M-V missed three of our five marks. Its reaction enthalpies are off by 7 kJ/mol on average (8%) in 27 cases with no transition metal, which passed, and by 20 (24%) in 14 with one, which missed. Its 16 rates of abstraction are off threefold on average, which passed. Its 12 other rates are off twentyfold, and their changes between like cases by 106%, which missed. The worst are its only two of transition metals: Ti(NMe2)4 with NH3 is ten million times too slow, for no known reason, and Fe(CO)4 with H2, which changes spin, 20,000 times too fast. Its 20 activation energies are off by 7 kJ/mol (42%), which missed. In that order CCSD(T), which lacks that Ti case, is off by 6%, 16%, elevenfold, eightfold and 21%. Four more cases have no calculated rate. Nearly all the rates are of silanes and germanes, and none is of Mo, W, Ru, Rh or Ir, nor of an exchange between centres, a silylation, an addition to an oxo or a transfer of O."], "members": [{"member": "MoH2(EtCp)2 + SiF2 → MoH(SiHF2)(EtCp)2 (EtCp is ethylcyclopentadienyl, C7H9)", "note": "Its own record has doubts.", "ωB97M-V": 34.7, "PW6B95-D3(BJ)": 14.9, "PBE0-D3(BJ)": 7.5, "r²SCAN-D4": -1.1}, {"member": "MoH2(EtCp)2 + SiH2 → MoH(EtCp)2(SiH3) (EtCp is ethylcyclopentadienyl, C7H9)", "note": "Its own record has doubts.", "ωB97M-V": -75.4, "PW6B95-D3(BJ)": -105.5, "PBE0-D3(BJ)": -111.4, "r²SCAN-D4": -115.8}], "agreement": {"margin": 4.0, "all methods": {"on_each_member's_sign": {"agree": 1, "disagree": 0, "too_close_to_tell": 1}, "on_each_pair's_order": {"agree": 1, "disagree": 0}}, "PW6B95-D3(BJ) against ωB97M-V": {"on_each_member's_sign": {"agree": 2, "disagree": 0}, "on_each_pair's_order": {"agree": 1, "disagree": 0}, "mean_difference": -24.9, "mean_absolute_difference_as_percent_of_the_mean_size": 45.3, "mean_absolute_difference_in_changes_between_members_as_percent_of_their_mean_size": 9.4}, "PBE0-D3(BJ) against ωB97M-V": {"on_each_member's_sign": {"agree": 2, "disagree": 0}, "on_each_pair's_order": {"agree": 1, "disagree": 0}, "mean_difference": -31.6, "mean_absolute_difference_as_percent_of_the_mean_size": 57.4, "mean_absolute_difference_in_changes_between_members_as_percent_of_their_mean_size": 8.0}, "r²SCAN-D4 against ωB97M-V": {"on_each_member's_sign": {"agree": 1, "disagree": 0, "too_close_to_tell": 1}, "on_each_pair's_order": {"agree": 1, "disagree": 0}, "mean_difference": -38.1, "mean_absolute_difference_as_percent_of_the_mean_size": 69.2, "mean_absolute_difference_in_changes_between_members_as_percent_of_their_mean_size": 4.2}}}]}